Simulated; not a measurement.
{"material": "amorphous Ge₂₉Sb₂₄Te₄₇", "family": "chalcogenide glasses", "design": {"Ge": 29, "As": 0, "Sb": 24, "Si": 0, "Ga": 0, "chalcogens": {"Te": 100}}, "nominal_atomic_percent": {"Ge": 29, "Sb": 24, "Te": 47.0}, "method": "One small cell of this glass, which a learned potential quenched from the melt. r²SCAN-D3 in the DFT code relaxed the atoms without spin, in a cell whose volume the potential had set, and HSE06 was run on the result. A gap lies between a cell's highest filled and lowest empty levels at Γ. The gap without tail states leaves about four orbitals per hundred atoms out of each band. The formation energy is from the elements' crystals, with no correction. The quench is many orders of magnitude faster than any real melt's, and the glass has no hydrogen or pores, so a deposited film may be denser or lighter. This composition may crystallise or unmix when it is really melted. In tests r²SCAN-D3 lowered the potential's resting cells by 20 to 75 meV/atom, so the potential's structures are approximate.", "check_against_measurements": "None of these values has been checked against measurements.", "atoms_in_the_cell": {"Ge": 24, "Sb": 20, "Te": 39}, "shows_crystalline_order": false, "formation_energy_ev_per_atom": 0.044, "r2scan_gap_ev": 0.374, "r2scan_gap_without_tail_states_ev": 0.887, "hse06_gap_ev": 0.563, "hse06_gap_without_tail_states_ev": 1.13, "relaxation": {"converged": true, "steps": 12, "energy_change_ev": -2.279, "largest_force_left_ev_per_angstrom": 0.021}, "structure_from_the_learned_potential": {"cubic_cell_side_angstrom": 13.84, "positions_angstrom": {"Ge": [[3.257, 11.367, 10.175], [2.241, 6.835, 11.995], [5.53, 11.623, 5.661], [6.954, 8.163, 12.89], [9.75, 9.88, 6.052], [8.615, 3.812, 4.434], [8.881, 9.519, 2.376], [5.48, 1.282, 4.087], [10.757, 0.059, 9.469], [3.373, 7.27, 6.388], [13.482, 6.735, 1.791], [5.016, 5.31, 3.175], [8.123, 8.455, 9.467], [12.818, 7.811, 6.661], [9.173, 7.19, 3.174], [0.757, 4.744, 12.161], [4.163, 13.224, 13.205], [11.715, 3.746, 1.868], [6.395, 9.129, 5.857], [2.15, 12.524, 4.405], [11.362, 6.0, 2.936], [1.133, 12.729, 10.054], [1.229, 7.668, 7.71], [13.088, 1.025, 12.991]], "Sb": [[1.16, 1.485, 9.34], [11.619, 5.651, 5.58], [9.657, 11.024, 12.628], [11.29, 5.24, 9.45], [10.24, 13.82, 6.811], [7.39, 12.287, 11.108], [11.53, 12.594, 2.591], [2.67, 2.782, 11.482], [1.96, 9.97, 1.582], [3.824, 0.666, 7.505], [6.607, 2.175, 13.214], [11.445, 11.426, 10.288], [5.835, 5.676, 12.907], [9.171, 2.688, 0.846], [1.934, 4.567, 4.268], [7.536, 2.909, 8.628], [13.537, 3.551, 5.826], [3.294, 4.611, 6.857], [2.426, 1.324, 0.176], [13.617, 11.393, 8.147]], "Te": [[0.556, 4.301, 1.008], [12.414, 1.991, 3.687], [8.656, 7.335, 5.803], [12.084, 5.616, 12.115], [6.641, 9.746, 1.081], [5.912, 9.575, 10.926], [4.698, 8.069, 4.111], [7.552, 5.482, 1.99], [1.43, 8.868, 10.033], [4.643, 13.796, 10.617], [8.554, 11.398, 4.198], [3.751, 6.898, 0.467], [11.363, 8.037, 8.869], [4.641, 2.657, 1.5], [12.281, 9.927, 5.208], [8.677, 1.196, 10.695], [6.584, 0.095, 6.596], [1.073, 7.287, 3.928], [9.874, 2.803, 6.993], [12.363, 1.963, 10.421], [3.401, 10.746, 13.048], [6.012, 3.885, 5.382], [0.201, 8.51, 13.706], [2.666, 1.334, 4.856], [4.258, 5.602, 10.511], [8.808, 10.95, 8.397], [3.206, 11.728, 7.154], [4.595, 12.222, 3.218], [6.718, 13.271, 0.129], [13.548, 12.247, 12.219], [9.463, 8.231, 12.039], [11.246, 10.025, 1.293], [10.608, 0.197, 0.152], [0.831, 5.138, 8.517], [5.288, 8.036, 7.985], [8.44, 5.188, 10.127], [0.572, 12.535, 1.963], [13.092, 13.714, 6.611], [8.392, 1.387, 3.22]]}}, "structure_relaxed_by_dft": {"cubic_cell_side_angstrom": 13.84, "positions_angstrom": {"Ge": [[3.114, 11.444, 10.067], [2.63, 6.948, 11.882], [5.365, 11.526, 5.846], [7.224, 7.944, 13.141], [10.21, 9.861, 6.182], [8.742, 3.909, 4.678], [9.089, 9.493, 2.46], [5.368, 1.12, 3.984], [10.446, 0.033, 9.439], [3.749, 7.21, 6.629], [13.676, 6.816, 1.911], [5.199, 5.39, 3.335], [8.138, 8.328, 9.633], [13.07, 7.735, 6.488], [9.424, 7.165, 3.23], [0.971, 4.93, 12.13], [3.962, 13.335, 13.117], [11.817, 3.774, 1.516], [6.817, 9.237, 5.642], [1.971, 12.363, 4.241], [11.568, 5.893, 2.918], [0.853, 12.61, 9.972], [1.45, 7.704, 7.708], [12.774, 0.935, 12.94]], "Sb": [[0.878, 1.405, 9.415], [11.875, 5.54, 5.53], [9.35, 11.128, 12.724], [11.412, 5.297, 9.319], [10.101, 13.764, 6.773], [7.086, 11.845, 10.999], [11.245, 12.684, 2.566], [2.457, 2.67, 11.487], [1.925, 10.17, 1.571], [3.647, 0.653, 7.371], [6.433, 2.166, 13.326], [11.037, 11.41, 10.245], [5.961, 5.522, 12.999], [8.919, 2.709, 1.01], [2.171, 4.556, 4.249], [7.43, 3.17, 8.725], [13.731, 3.473, 5.663], [3.364, 4.558, 6.918], [2.218, 1.398, 0.282], [13.306, 11.38, 8.041]], "Te": [[0.693, 4.453, 0.987], [12.397, 2.146, 3.555], [8.856, 7.267, 5.777], [12.223, 5.494, 12.013], [6.764, 9.601, 1.275], [5.964, 9.114, 11.19], [4.792, 8.062, 4.265], [7.676, 5.564, 2.057], [1.212, 9.179, 9.814], [4.355, 0.248, 10.574], [8.896, 11.459, 4.184], [3.851, 6.772, 0.502], [11.502, 8.065, 8.675], [4.493, 2.715, 1.471], [12.498, 9.617, 4.775], [8.26, 1.012, 10.528], [6.381, 0.142, 6.583], [1.434, 7.298, 3.905], [9.723, 2.878, 7.06], [12.078, 1.902, 10.409], [3.269, 10.793, 12.965], [6.115, 3.985, 5.51], [0.412, 8.441, 13.755], [2.46, 1.177, 4.789], [4.697, 5.561, 10.484], [8.439, 11.032, 8.556], [2.923, 11.737, 7.271], [4.569, 12.208, 3.302], [6.473, 13.245, 0.167], [13.208, 12.215, 12.155], [9.686, 8.29, 12.251], [11.344, 10.209, 1.291], [10.26, 0.207, 0.009], [1.102, 5.259, 8.724], [5.648, 8.442, 7.905], [8.613, 5.228, 10.288], [0.583, 12.701, 1.814], [12.854, 13.732, 6.414], [8.398, 1.439, 3.439]]}}, "run_times": ["a learned potential's quench at 0.5 K/ps in LAMMPS, 4 melts to a run, 4 runs (400 atoms): 8,919 to 9,056 s each on 4 vCPUs (AMD EPYC).", "a learned potential's quench of 6 small cells in LAMMPS (83 atoms): 230 s on 4 vCPUs (AMD EPYC).", "r²SCAN-D3 relaxation, 6 runs (83 atoms): 94 to 414 s each on 16 vCPUs (AMD EPYC).", "r²SCAN-D3 single point, 6 runs (83 atoms): 10 to 18 s each on 16 vCPUs (AMD EPYC, Intel Xeon).", "HSE06 single point, 6 runs (83 atoms): 29 to 110 s each on 16 vCPUs (AMD EPYC, Intel Xeon)."]}